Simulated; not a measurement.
{"formula": "Fr2NaCmBr6", "space_group": "Fm-3m", "property": "phonon spectrum", "method": {"name": "harmonic phonons by finite displacements in r²SCAN+rVV10", "program": "The DFT code for the forces and phonopy 4.13 for the interpolation, with our own scripts for the force constants and sums", "known_error": "In our tests of r²SCAN on magnetic insulators, mostly with a U, the highest optical frequency at Γ, without any longitudinal shift, was typically 1% from the measured one and at worst 35% (17 crystals), and the entropy, which lacks the spins' part, up to 22% too low (4)."}, "notes": ["The force constants are from frozen waves at 6 distinct wavevectors, on a superlattice that is at least 22 Å across.", "The LO–TO splitting is from Born charges and ε∞ found by perturbation theory with PBEsol+U, on the crystal as relaxed in PBEsol+U, with a U of 4 eV on Cm, so the longitudinal modes and the highest frequency are less sure than the rest.", "The optical frequencies at Γ are without the shift of the longitudinal modes.", "The sums over the modes are given whether or not the crystal survives to each temperature, and leave out anharmonicity, thermal expansion and the spins' part.", "An instability between the calculated wavevectors could be missed, as could a weak one to a uniform strain.", "The Debye temperature is that of a Debye spectrum with the same mean frequency, and can lie far from the usual one, which rests on the sound waves.", "The dispersion's lines are in the reciprocal axes of the conventional cell, and run from Γ up to the wave that doubles the primitive cell. A point with * is interpolated, which is least sure for the lowest branches, and can make a real mode imaginary. At ζ = 0 the longitudinal modes have their shift for that direction.", "The vibrations are calculated without spin–orbit coupling, which can shift them with such heavy atoms.", "We haven't tested the vibrations of any compound of Np, Pu, Am or Cm against measurement.", "The remaining notes are on the crystal's structure and ground state.", "Nearly all the compounds of Cm and Fr from which the hull is built are copies of like elements' compounds, so a missing competing phase is likelier than usual.", "The gap of a halide in r²SCAN+rVV10 is typically 25 to 35% too narrow, by our tests.", "With spin–orbit coupling a gap in r²SCAN+rVV10 is usually too narrow, so it needn't be nearer the real one than the gap without.", "r²SCAN+rVV10 can choose the wrong magnetic order, or give one to a crystal that really has none."], "caution": "Some of these results are doubtful; see the notes after them.", "structure": {"cell": {"a": 11.361}, "sites": [["Fr", "8c", 0.25, 0.25, 0.25], ["Na", "4a", 0, 0, 0], ["Cm", "4b", 0.5, 0.5, 0.5], ["Br", "24e", 0.2509, 0, 0]], "relaxed_in": "r²SCAN+rVV10", "starting_structure": "a guess, made by putting other elements into another crystal's structure, with its cell estimated from like compounds, by learned potentials and a fit to DFT's volumes"}, "values": {"has_imaginary_modes": null, "highest_frequency_cm-1": 210, "optical_frequencies_at_gamma_cm-1": [9, 9, 9, 32, 32, 32, 37, 37, 37, 47, 47, 47, 62, 62, 62, 74, 74, 74, 148, 148, 154, 154, 154, 181, 185, 185, 185], "highest_longitudinal_frequency_at_gamma_cm-1": 207, "frequencies_at_zone_boundary_cm-1": {"X": [13, 28, 28, 29, 29, 30, 35, 35, 41, 42, 46, 46, 50, 50, 50, 62, 62, 63, 63, 68, 78, 148, 154, 154, 157, 167, 177, 184, 184, 184], "L": [26, 26, 28, 28, 31, 32, 36, 36, 36, 38, 38, 38, 52, 56, 56, 69, 69, 69, 69, 74, 79, 133, 133, 140, 157, 157, 187, 187, 187, 210]}, "dispersion_cm-1": {"(ζ, 0, 0)": {"ζ = 0": [0, 0, 0, 9, 9, 9, 32, 32, 32, 37, 37, 42, 47, 47, 47, 62, 62, 74, 74, 74, 78, 148, 148, 154, 154, 156, 181, 185, 185, 207], "ζ = 1/2": [11, 17, 17, 29, 29, 30, 31, 32, 32, 37, 37, 48, 49, 49, 53, 62, 62, 70, 70, 76, 77, 135, 148, 154, 154, 162, 181, 184, 184, 202], "ζ = 1": [13, 28, 28, 29, 29, 30, 35, 35, 41, 42, 46, 46, 50, 50, 50, 62, 62, 63, 63, 68, 78, 148, 154, 154, 157, 167, 177, 184, 184, 184]}, "(ζ, ζ, 0)": {"ζ = 0": [0, 0, 0, 9, 9, 9, 32, 32, 32, 37, 37, 42, 47, 47, 47, 62, 62, 74, 74, 74, 78, 148, 148, 154, 154, 156, 181, 185, 185, 207], "ζ = 1/2": [24, 25, 27, 28, 32, 33, 33, 33, 34, 38, 38, 47, 49, 50, 55, 62, 68, 70, 70, 74, 78, 133, 137, 154, 157, 157, 183, 184, 187, 205], "ζ = 1": [13, 28, 28, 29, 29, 30, 35, 35, 41, 42, 46, 46, 50, 50, 50, 62, 62, 63, 63, 68, 78, 148, 154, 154, 157, 167, 177, 184, 184, 184]}, "(ζ, ζ, ζ)": {"ζ = 0": [0, 0, 0, 9, 9, 9, 32, 32, 32, 37, 37, 42, 47, 47, 47, 62, 62, 74, 74, 74, 78, 148, 148, 154, 154, 156, 181, 185, 185, 207], "ζ = 1/4*": [18, 18, 20, 22, 22, 27, 32, 32, 32, 40, 40, 44, 46, 50, 50, 64, 64, 72, 72, 74, 79, 140, 140, 148, 157, 157, 185, 185, 185, 208], "ζ = 1/2": [26, 26, 28, 28, 31, 32, 36, 36, 36, 38, 38, 38, 52, 56, 56, 69, 69, 69, 69, 74, 79, 133, 133, 140, 157, 157, 187, 187, 187, 210]}}, "density_of_states": {"bin_width_cm-1": 20, "percent_of_modes": [3, 31, 16, 20, 0, 0, 4, 11, 3, 10, 2]}, "mean_frequency_cm-1": 82, "mean_frequency_by_element_cm-1": {"Fr": 32, "Na": 168, "Cm": 86, "Br": 83}, "debye_temperature_of_the_mean_frequency_K": 157, "widest_gap_cm-1": 54, "branch_groups": [{"branches": 15, "range_cm-1": [0, 56], "kinetic_energy_percent": {"Br": 52, "Fr": 40}}, {"branches": 6, "range_cm-1": [62, 79], "kinetic_energy_percent": {"Br": 83, "Cm": 15}}, {"branches": 9, "range_cm-1": [133, 210], "kinetic_energy_percent": {"Br": 57, "Na": 32, "Cm": 11}}], "zero_point_energy_meV_per_atom": 15.2, "vibrational_free_energy_meV_per_atom": {"50 K": 12, "100 K": 0, "200 K": -40, "298 K": -91, "600 K": -292, "1000 K": -619}, "vibrational_entropy_J_per_K_mol_atoms": {"50 K": 15.9, "100 K": 29.2, "200 K": 45.1, "298 K": 54.8, "600 K": 72.0, "1000 K": 84.7}, "isochoric_heat_capacity_J_per_K_mol_atoms": {"50 K": 16.5, "100 K": 21.5, "200 K": 23.9, "298 K": 24.5, "600 K": 24.8, "1000 K": 24.9}, "isochoric_specific_heat_at_298_K_J_per_g_K": 0.205, "mean_on_site_force_constant_N_per_m": {"Fr": 15, "Na": 40, "Cm": 148, "Br": 47}, "rms_displacement_along_one_axis_at_298_K_Å": null, "rms_displacement_along_one_axis_at_0_K_Å": null}, "ground_state": {"method": "r²SCAN+rVV10", "program": "dft", "energy_above_hull_meV_per_atom": 0, "magnetic_order": "ferromagnetic", "kind_of_order_is_decided_in_this_method": false}, "notes_on_the_results": {"notes": ["The zone's boundary is listed only where a wave doubles the cell. The softest mode there has 100% of its kinetic energy on Br, and moves the atoms mostly across the wavevector. Br moves furthest.", "A mode at Γ or on the zone's boundary is too soft, beside the calculation's noise, to be sure of its frequency or that it's real, so the displacements are unsettled and may be far off, and the sums at 50 to 200 K are less sure than the rest.", "The forces are those of its calculated ferromagnetic order at 0 K.", "The remaining notes are on the crystal's structure and ground state.", "The magnetic order is undecided, since the lowest states are too close to rank with confidence. The spins lie 8.0 Å or more apart and hardly couple, so they would be paramagnetic at all but the lowest temperatures.", "The gap depends on the order: in r²SCAN+rVV10 and on the same k-points, another state, with opposed spins and no net moment, has a gap that is 0.09 eV wider."]}, "run_times": {"this_property": ["r²SCAN+rVV10 single point (10 atoms, 32 k-points, spin-polarised): 2.0 min on 4 vCPUs (Intel Xeon).", "r²SCAN+rVV10 single point, 24 runs (spin-polarised): from 4.1 min (10 atoms, 32 k-points) to 27 min (40 atoms, 8 k-points) on 16 vCPUs, summing to 5.0 h.", "PBEsol+U single point (10 atoms, 3×3×3 k-mesh, spin-polarised): 8 s on 4 vCPUs (Intel Xeon).", "PBEsol+U relaxation, 2 runs (10 atoms, spin-polarised): 41 s (5×5×5 k-mesh, 2 steps) and 47 s (3×3×3 k-mesh, 6 steps) on 4 vCPUs (Intel Xeon).", "PBEsol+U single point with band energies, 2 runs (10 atoms, 5×5×5 k-mesh, spin-polarised): 29 s (bands at 2 k-points) and 33 s (bands at 22 k-points) on 4 vCPUs (Intel Xeon).", "PBEsol+U DFPT permittivity and Born charges with their ground state (10 atoms, 3×3×3 k-mesh, 4×4×4 k-mesh for the field's response in a reduced basis, 8×8×8 k-mesh for the sum of the electric susceptibility, spin-polarised): 3.8 min on 4 vCPUs (Intel Xeon).", "phonopy, phonon spectrum and thermal properties from given force constants (10 atoms): 3 s on 4 vCPUs (AMD EPYC).", "phonopy, phonon density of states from given force constants (10 atoms): 3 s on 4 vCPUs (AMD EPYC).", "phonopy, phonon dispersion from given force constants (10 atoms): 3 s on 4 vCPUs (AMD EPYC).", "Together these used 80 vCPU-hours."]}}